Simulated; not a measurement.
{"material": "R-3m PtCoO₂(01-12) on I4/mmm Sr₂ZnN₂(110)", "family": "metals on semiconductors and insulators", "design": {"substrate": "Sr2ZnN2", "film": "PtCoO2", "fit": 1}, "method": "One abrupt interface between two stoichiometric slabs in vacuum, at 0 K, with the film strained to the substrate. Indices are on the axes of each space group's standard setting. Each crystal was relaxed beforehand in r²SCAN+rVV10 in VASP. The learned potential PET-MAD ranked its faces and endings, and with D3 chose the arrangement, and but for magnetic metals and some other magnets set the film's thinning and inner displacements and each slab's far face, which DFT holds as they are. r²SCAN+rVV10 in our DFT code (PAW, 480 eV, dipole correction) relaxed up to 6 Å on each side of the interface, and the same atoms of each slab alone, for up to three pairs of endings. The values are those of the pair with the highest work of separation less the cost of its two cuts, which is the potential's less what the bare slabs gain in DFT. Band edges are those of the unstrained bulk crystals in HSE06, plus any spin–orbit shift from r²SCAN in VASP, lined up by the atoms' potentials in each slab's middle, and followed to the interface along any field there.", "check_against_measurements": {"summary": "The barriers were compared with published measurements on 249 pairs, whatever face was measured and with a pair's two barriers related by its measured gap, and were 0.45 eV off for electrons and 0.53 for holes (root mean square), with the largest misses on wide gaps. Their differences between two substrates under one metal beat predicting none, though for electrons only narrowly without the gaps of over 5 eV, but those between two metals on one substrate didn't: they were 0.44 eV off against 0.38, though 70% of those measured at 0.2 eV or more had the right sign. The works were compared with those of 62 pairs, mostly from liquid drops on ceramics or glass and then raised by 28% (the median by which the solid metals' calculated surface energies exceed their liquids' measured surface tensions), and were 0.76 J/m² too high on average, most of all on nitrides, SiC and diamond, and their differences were worse than predicting none (1.04 against 0.54 J/m²). The dipole is unchecked. Where two metals' barriers were calculated to differ by 0.65 eV or more, the measured difference was typically a third of that, so a ranking of metals is the calculation's, and may not hold in real contacts. The 25 electron barriers that were calculated at 0.6 eV or less, with 1.5 eV or more for holes, were 0.5 eV too low on average. About a fifth of the library was added after this comparison: most of its magnets, ordered alloys and semimetals, every crystal of over 24 atoms, and those with Pr, Nd or a noble gas. Eleven electron barriers with those metals, seven of them Cr's, were then 0.77 eV off, or 0.43 without Cr on BN, which was 2.2 eV too low. Three more were stopped unfinished.", "properties": {"electron barrier": {"bar": "missed, with an error in a change of substrate of 0.63 eV, against a bar of 0.40 and 1.31 for predicting no change", "least_change_taken_as_resolved": "0.65 eV"}, "hole barrier": {"bar": "missed, with an error in a change of substrate of 0.80 eV, against a bar of 0.40 and 1.71 for predicting no change", "least_change_taken_as_resolved": "0.8 eV"}}, "failed": {"a barrier's change between two metals on one substrate": "an error of 0.44 eV, against a bar of 0.40 and 0.38 for predicting no change", "work of separation": "an error in a change of 1.04 J/m², against a bar of 0.45 and 0.54 for predicting no change"}}, "warnings": ["Nothing tests how far the two crystals would react in time, or whether this interface could be grown. Other faces, endings or oxygen contents can give very different values."], "caution": "Some of these results are doubtful; see the notes after them.", "substrate": {"formula": "Sr2ZnN2", "space_group": "I4/mmm", "lattice_lengths_A": [3.841, 3.841, 12.784], "face": "(110)", "cells_in_the_ending": 1, "outer_planes_before_relaxing": "Sr₂ZnN₂, Sr₂ZnN₂ at 2.7 Å", "on_the_relaxed_bare_face": "each element's outermost atom lies at a depth of 0.0 Å for Zn, 0.0 Å for Sr and 0.1 Å for N", "hse06_gap_eV": 1.62, "r2scan_rvv10_gap_without_spin_orbit_coupling_eV": 1.08, "spin_orbit_coupling_included": true, "bare_ionisation_energy_eV": 3.82, "bare_electron_affinity_eV": 2.2}, "film": {"formula": "PtCoO2", "space_group": "R-3m", "lattice_lengths_A": [2.815, 2.815, 17.819], "face": "(01-12)", "cells_in_the_ending": 1, "outer_planes_before_relaxing": "O, PtCo at 0.5 Å, O at 1.1 Å, O at 2.4 Å", "on_the_relaxed_bare_face": "each element's outermost atom lies at a depth of 0.0 Å for O, 0.5 Å for Co and 0.5 Å for Pt", "note": "The lattice lengths are the unstrained crystal's, and the bare levels the strained film's.", "bare_work_function_eV": 5.01}, "fit": "2 cells of PtCoO₂(01-12) on 1 of Sr₂ZnN₂(110), with [2-1-10] along [1-10], in 34.7 Å² and 85 atoms; the film is strained by +3.8% and −3.5% in the plane and +0.0% along its normal", "values": {"electron_barrier_eV": 0.83, "hole_barrier_eV": 0.79, "work_of_separation_J_per_m2": 1.58, "shortest_distance_across_A": 2.04, "interface_dipole_eV": 1.99}, "standard_errors": {}, "definitions": {"electron_barrier_eV": "The substrate's conduction edge less the Fermi level.", "hole_barrier_eV": "The Fermi level less the substrate's valence edge.", "work_of_separation_J_per_m2": "The energy to part the interface into two relaxed slabs, with the film still strained.", "shortest_distance_across_A": "The shortest distance between an atom of the substrate and one of the film.", "interface_dipole_eV": "How far joining raises the film's levels against the substrate's, from where a common vacuum level puts them."}, "search": ["the learned potential PET-MAD, with D3's dispersion, relaxed 32 placings, and has a work of separation of 1.56 J/m² for this one", "Sr₂ZnN₂ ends, before relaxing and in one cell of its face, in Sr₂ZnN₂, Sr₂ZnN₂ at 2.7 Å", "PtCoO₂ ends, before relaxing and in one cell of its face, in O, PtCo at 0.5 Å, O at 1.1 Å, O at 2.4 Å"], "other_endings": [], "bonding": "shortest distance across 2.04 Å (Co–N, the film's atom first); contacts within 1.17 times their covalent radii and 0.7 Å of both atoms' shortest: Co–N 2.9 per nm² at 2.04 Å, O–Sr 11.5 per nm² at 2.62–2.90 Å, Co–Sr 2.9 per nm² at 2.73 Å, Pt–Zn 5.8 per nm² at 2.73–2.74 Å, Pt–Sr 5.8 per nm² at 3.19 Å", "structure": {"cell_A": [[5.432, 0.0, 0.0], [-2.716, 6.392, 0.0], [0.0, 0.0, 48.0]], "symbols": "Sr Sr Zn N N Sr Sr Zn N N Sr Sr Zn N N Sr Sr Zn N N Sr Sr Zn N N Sr Sr Zn N N Sr Sr Zn N N Sr Sr Zn N N Sr Sr Zn N N O Co Pt O O Co Pt O O Co Pt O O Co Pt O O Co Pt O O Co Pt O O Co Pt O O Co Pt O O Co Pt O O Co Pt O", "substrate_atoms": 45, "positions_from_the_learned_potential_A": [[0.0, 4.3, 7.02], [2.72, 2.09, 7.02], [2.71, 6.39, 6.96], [-0.0, 1.82, 7.07], [2.7, 4.57, 7.07], [2.71, 4.38, 9.71], [-0.0, 2.02, 9.71], [-0.0, 6.39, 9.67], [2.71, 1.82, 9.67], [-0.01, 4.57, 9.67], [0.0, 4.37, 12.4], [2.72, 2.02, 12.4], [5.43, 0.0, 12.4], [0.0, 1.83, 12.4], [2.72, 4.57, 12.4], [2.72, 4.37, 15.12], [0.0, 2.02, 15.12], [2.72, 0.0, 15.12], [2.72, 1.83, 15.12], [0.0, 4.57, 15.12], [0.0, 4.37, 17.83], [2.72, 2.02, 17.83], [0.0, 0.0, 17.83], [0.0, 1.83, 17.83], [2.72, 4.57, 17.83], [2.72, 4.37, 20.55], [0.0, 2.02, 20.55], [2.72, 0.0, 20.55], [2.72, 1.83, 20.55], [0.0, 4.57, 20.55], [0.0, 4.37, 23.27], [2.72, 2.02, 23.27], [0.0, 0.0, 23.27], [0.0, 1.83, 23.27], [2.72, 4.57, 23.27], [2.72, 4.34, 26.06], [0.0, 1.95, 25.86], [0.0, 6.37, 26.02], [2.72, 1.81, 25.89], [-0.0, 4.54, 26.15], [-0.0, 3.92, 28.69], [2.72, 1.72, 28.68], [2.72, 6.09, 29.01], [0.01, 1.32, 28.18], [2.72, 4.23, 29.15], [1.36, 1.55, 41.04], [2.72, 0.41, 40.56], [1.36, 3.47, 40.52], [-1.35, 5.49, 40.14], [2.72, 0.75, 38.75], [-1.35, 5.93, 38.27], [2.72, 2.74, 38.21], [0.01, 4.72, 37.74], [1.36, 0.02, 36.43], [0.01, 5.2, 35.92], [1.36, 2.0, 35.92], [-1.36, 3.98, 35.41], [0.01, 5.66, 34.09], [-1.36, 4.44, 33.57], [2.72, 1.26, 33.6], [2.72, 3.22, 33.04], [-1.35, 4.9, 31.7], [2.72, 3.68, 31.08], [1.37, 0.49, 31.29], [1.34, 2.45, 30.76], [4.08, 1.55, 41.04], [0.01, 0.41, 40.56], [-1.35, 3.47, 40.52], [1.36, 5.49, 40.14], [0.01, 0.75, 38.75], [1.36, 5.93, 38.27], [0.0, 2.74, 38.21], [2.72, 4.72, 37.74], [4.08, 0.02, 36.43], [2.72, 5.2, 35.92], [4.08, 2.0, 35.92], [1.37, 3.98, 35.41], [2.72, 5.66, 34.08], [1.38, 4.44, 33.57], [0.0, 1.25, 33.65], [0.01, 3.22, 33.19], [1.37, 4.9, 31.7], [0.01, 3.57, 31.4], [4.07, 0.49, 31.29], [4.11, 2.45, 30.76]], "relaxed_positions_A": [[0.0, 4.3, 7.02], [2.72, 2.09, 7.02], [2.71, 6.39, 6.96], [-0.0, 1.82, 7.07], [2.7, 4.57, 7.07], [2.71, 4.38, 9.71], [-0.0, 2.02, 9.71], [-0.0, 6.39, 9.67], [2.71, 1.82, 9.67], [-0.01, 4.57, 9.67], [0.0, 4.37, 12.4], [2.72, 2.02, 12.4], [5.43, 0.0, 12.4], [0.0, 1.83, 12.4], [2.72, 4.57, 12.4], [2.72, 4.37, 15.12], [0.0, 2.02, 15.12], [2.72, 0.0, 15.12], [2.72, 1.83, 15.12], [0.0, 4.57, 15.12], [0.0, 4.37, 17.83], [2.72, 2.02, 17.83], [0.0, 0.0, 17.83], [0.0, 1.83, 17.83], [2.72, 4.57, 17.83], [2.72, 4.37, 20.55], [0.0, 2.02, 20.55], [2.72, 0.0, 20.55], [2.72, 1.83, 20.55], [0.0, 4.57, 20.55], [0.0, 4.37, 23.27], [2.72, 2.02, 23.27], [0.0, 0.0, 23.27], [0.0, 1.83, 23.27], [2.72, 4.57, 23.27], [2.72, 4.34, 26.09], [0.0, 1.95, 25.87], [0.0, 6.38, 26.01], [2.72, 1.81, 25.89], [0.0, 4.55, 26.14], [0.0, 3.98, 28.68], [2.72, 1.73, 28.67], [2.72, 6.14, 29.04], [0.0, 1.37, 28.2], [2.72, 4.26, 29.14], [1.36, 1.56, 41.06], [2.72, 0.42, 40.58], [1.36, 3.48, 40.54], [-1.35, 5.5, 40.16], [2.72, 0.76, 38.77], [-1.35, 5.94, 38.29], [2.72, 2.75, 38.23], [0.01, 4.73, 37.76], [1.36, 0.03, 36.45], [0.01, 5.21, 35.94], [1.36, 2.01, 35.94], [-1.36, 3.98, 35.43], [0.0, 5.67, 34.11], [-1.36, 4.44, 33.58], [2.72, 1.27, 33.62], [2.72, 3.22, 33.07], [-1.35, 4.89, 31.73], [2.72, 3.69, 31.1], [1.37, 0.5, 31.29], [1.33, 2.46, 30.76], [4.08, 1.56, 41.06], [0.0, 0.42, 40.58], [-1.35, 3.48, 40.54], [1.36, 5.5, 40.16], [0.01, 0.76, 38.77], [1.36, 5.94, 38.29], [0.0, 2.75, 38.23], [2.72, 4.73, 37.76], [4.08, 0.03, 36.45], [2.72, 5.21, 35.94], [4.08, 2.01, 35.94], [1.37, 3.98, 35.43], [2.72, 5.67, 34.1], [1.37, 4.44, 33.58], [0.0, 1.25, 33.62], [0.0, 3.22, 33.17], [1.36, 4.89, 31.73], [0.0, 3.57, 31.38], [4.07, 0.5, 31.29], [4.11, 2.46, 30.76]], "largest_force_eV_per_A": 0.034}, "notes_on_the_results": {"known_limit": "Against measurements of liquid metals on crystals with a gap, this method's works of separation did worse than predicting no change. They are those of ideal, clean faces, and can be many times the measured ones, above all on diamond, SiC and nitrides. Our DFT code often warns that a k-mesh, which is shifted off Γ, lacks the crystal's symmetry. For 107 bulk crystals with that warning, the HSE06 gaps were within 0.1 eV of VASP's. Its effect on the slabs is untested. "}, "run_times": ["structure search with the learned potential PET-MAD and D3 (85 atoms): 255 s on 16 vCPUs (AMD EPYC).", "r²SCAN+rVV10 potentials and edges of a bulk crystal in our DFT code (5 atoms): 4 s on 16 vCPUs (AMD EPYC).", "HSE06 band edges of a bulk crystal in our DFT code (5 atoms): 6 s on 16 vCPUs (AMD EPYC).", "r²SCAN+rVV10 relaxation of a slab in our DFT code, 3 runs (40 to 85 atoms): 87 to 286 s each on 16 vCPUs (AMD EPYC, Intel Xeon).", "r²SCAN+rVV10 single point of a slab in our DFT code, 3 runs (40 to 85 atoms): 53 to 238 s each on 16 vCPUs (AMD EPYC, Intel Xeon)."]}